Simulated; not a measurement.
{"series": "Ordered monolayers: R = pentafluorophenyl; bare rutile SnO₂(110); 2.33 molecules per nm²", "what_changes": "the head", "about": "These values are gathered from the members' own records, and the series may have further members that aren't given here. A pair of members is compared in the methods that have both. The methods disagree on it if two put it in opposite orders, each by more than any stated margin, and it's otherwise too close to tell if one is within that margin. Signs are counted likewise. A percentage is null where the mean size is within the margin. Agreement between methods doesn't show that they're right.", "quantities": [{"quantity": "the energy of the equation, per molecule, in eV", "methods_and_checks": ["Plane-wave PAW DFT in VASP 6.6.1, at 0 K with no vibrations. rev-vdW-DF2 relaxed the structures, and r²SCAN+rVV10, optB88-vdW and BEEF-vdW are single points on those. These calculations missed our marks against measured monolayers, as their changes of work function are off by 69 to 87%, mostly too negative, and their energies are unchecked. A second, harder search of 55 random layers found a packing over 0.1 eV lower for 3 of them, by up to 0.3 eV (16%). It moved their changes of work function, which depend strongly on the packing, by about 0.14 eV (12%) on average, and by up to 1.6 eV."], "members": [{"member": "R–COOH → RCOO* + H*", "rev-vdW-DF2": -2.76, "r²SCAN+rVV10": -3.23, "optB88-vdW": -2.98, "BEEF-vdW": -2.48}, {"member": "R–PO(OH)₂ → RPO₃H* + H*", "note": "Protons moved as it relaxed. In each cell the molecules have given 2 to the face, where by the equation they give 1. The values are of the relaxed structure.", "rev-vdW-DF2": -3.97, "r²SCAN+rVV10": -4.57, "optB88-vdW": -4.23, "BEEF-vdW": -3.42}, {"member": "R–SH → RS* + H*", "rev-vdW-DF2": -2.19, "r²SCAN+rVV10": -2.56, "optB88-vdW": -2.42, "BEEF-vdW": -1.9}], "agreement": {"margin": 0.1, "all methods": {"on_each_member's_sign": {"agree": 3, "disagree": 0}, "on_each_pair's_order": {"agree": 3, "disagree": 0}}, "r²SCAN+rVV10 against rev-vdW-DF2": {"on_each_member's_sign": {"agree": 3, "disagree": 0}, "on_each_pair's_order": {"agree": 3, "disagree": 0}, "mean_difference": -0.48, "mean_absolute_difference_as_percent_of_the_mean_size": 16.1, "mean_absolute_difference_in_changes_between_members_as_percent_of_their_mean_size": 12.9}, "optB88-vdW against rev-vdW-DF2": {"on_each_member's_sign": {"agree": 3, "disagree": 0}, "on_each_pair's_order": {"agree": 3, "disagree": 0}, "mean_difference": -0.237, "mean_absolute_difference_as_percent_of_the_mean_size": 8.0, "mean_absolute_difference_in_changes_between_members_as_percent_of_their_mean_size": 2.2}, "BEEF-vdW against rev-vdW-DF2": {"on_each_member's_sign": {"agree": 3, "disagree": 0}, "on_each_pair's_order": {"agree": 3, "disagree": 0}, "mean_difference": 0.373, "mean_absolute_difference_as_percent_of_the_mean_size": 12.6, "mean_absolute_difference_in_changes_between_members_as_percent_of_their_mean_size": 15.2}}}, {"quantity": "the change of work function, in eV", "methods_and_checks": ["Plane-wave PAW DFT in VASP 6.6.1, at 0 K with no vibrations. rev-vdW-DF2 relaxed the structures, and r²SCAN+rVV10, optB88-vdW and BEEF-vdW are single points on those. These calculations missed our marks against measured monolayers, as their changes of work function are off by 69 to 87%, mostly too negative, and their energies are unchecked. A second, harder search of 55 random layers found a packing over 0.1 eV lower for 3 of them, by up to 0.3 eV (16%). It moved their changes of work function, which depend strongly on the packing, by about 0.14 eV (12%) on average, and by up to 1.6 eV."], "members": [{"member": "R–COOH → RCOO* + H*", "rev-vdW-DF2": -1.28, "r²SCAN+rVV10": -1.38, "optB88-vdW": -1.28, "BEEF-vdW": -1.2}, {"member": "R–PO(OH)₂ → RPO₃H* + H*", "note": "Protons moved as it relaxed. In each cell the molecules have given 2 to the face, where by the equation they give 1. The values are of the relaxed structure.", "rev-vdW-DF2": -0.03, "r²SCAN+rVV10": -0.06, "optB88-vdW": -0.01, "BEEF-vdW": 0.08}, {"member": "R–SH → RS* + H*", "rev-vdW-DF2": -0.39, "r²SCAN+rVV10": -0.31, "optB88-vdW": -0.38, "BEEF-vdW": -0.29}], "agreement": {"margin": 0.3, "all methods": {"on_each_member's_sign": {"agree": 1, "disagree": 0, "too_close_to_tell": 2}, "on_each_pair's_order": {"agree": 2, "disagree": 0, "too_close_to_tell": 1}}, "r²SCAN+rVV10 against rev-vdW-DF2": {"on_each_member's_sign": {"agree": 2, "disagree": 0, "too_close_to_tell": 1}, "on_each_pair's_order": {"agree": 2, "disagree": 0, "too_close_to_tell": 1}, "mean_difference": -0.0167, "mean_absolute_difference_as_percent_of_the_mean_size": 12.4, "mean_absolute_difference_in_changes_between_members_as_percent_of_their_mean_size": 14.4}, "optB88-vdW against rev-vdW-DF2": {"on_each_member's_sign": {"agree": 2, "disagree": 0, "too_close_to_tell": 1}, "on_each_pair's_order": {"agree": 3, "disagree": 0}, "mean_difference": 0.01, "mean_absolute_difference_as_percent_of_the_mean_size": 1.8, "mean_absolute_difference_in_changes_between_members_as_percent_of_their_mean_size": 1.6}, "BEEF-vdW against rev-vdW-DF2": {"on_each_member's_sign": {"agree": 1, "disagree": 0, "too_close_to_tell": 2}, "on_each_pair's_order": {"agree": 3, "disagree": 0}, "mean_difference": 0.0967, "mean_absolute_difference_as_percent_of_the_mean_size": 17.1, "mean_absolute_difference_in_changes_between_members_as_percent_of_their_mean_size": 2.4}}}]}